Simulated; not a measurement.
{"series": "Light impurities in CoAl, at Co vacancies", "what_changes": "the guest", "about": "These values are gathered from the members' own records, and the series may have further members that aren't given here. A pair of members is compared in the methods that have both. The methods disagree on it if two put it in opposite orders, each by more than any stated margin, and it's otherwise too close to tell if one is within that margin. Signs are counted likewise. A percentage is null where the mean size is within the margin. Agreement between methods doesn't show that they're right.", "quantities": [{"quantity": "the static solution energy from the guest's element, with the removed atom going to its own pure element, in eV", "methods_and_checks": ["Calculated in VASP, in an ideal crystal, at r²SCAN's structures, which began from learned potentials' searches. The other methods are single points. We found no sound measurement for this sort of guest and host, so these values are unchecked."], "members": [{"member": "He", "note": "The guest's element is taken as He gas. Its own record lists a doubt.", "r²SCAN": 3.14, "r²SCAN+rVV10": 3.15, "PBEsol": 2.95, "RPBE": 2.98}, {"member": "B", "note": "The guest's element is taken as α-rhombohedral B. Its own record lists a doubt.", "r²SCAN": 3.02, "r²SCAN+rVV10": 3.0, "PBEsol": 2.97, "RPBE": 2.9}, {"member": "C", "note": "The guest's element is taken as diamond, which is not its standard state. Its own record lists a doubt.", "r²SCAN": 4.4, "r²SCAN+rVV10": 4.44, "PBEsol": 4.25, "RPBE": 3.98}, {"member": "O", "note": "The guest's element is taken as O₂ gas. Its own record lists a doubt.", "r²SCAN": -0.97, "r²SCAN+rVV10": -1.05, "PBEsol": -0.92, "RPBE": -0.54}, {"member": "F", "note": "The guest's element is taken as F₂ gas. Its own record lists a doubt.", "r²SCAN": -0.35, "r²SCAN+rVV10": -0.4, "PBEsol": -0.31, "RPBE": -0.09}, {"member": "P", "note": "The guest's element is taken as P₂ gas, which is not its standard state. Its own record lists a doubt.", "r²SCAN": 1.75, "r²SCAN+rVV10": 1.55, "PBEsol": 1.21, "RPBE": 1.74}, {"member": "S", "note": "The guest's element is taken as S₂ gas, which is not its standard state. Its own record lists a doubt.", "r²SCAN": 2.79, "r²SCAN+rVV10": 2.59, "PBEsol": 2.03, "RPBE": 2.58}, {"member": "Cl", "note": "The guest's element is taken as Cl₂ gas. Its own record lists a doubt.", "r²SCAN": 4.82, "r²SCAN+rVV10": 4.65, "PBEsol": 4.06, "RPBE": 4.47}, {"member": "Ar", "note": "The guest's element is taken as Ar gas. Its own record lists a doubt.", "r²SCAN": 9.84, "r²SCAN+rVV10": 9.69, "PBEsol": 8.74, "RPBE": 9.16}, {"member": "Br", "note": "The guest's element is taken as Br₂ gas, which is not its standard state. Its own record lists a doubt.", "r²SCAN": 6.16, "r²SCAN+rVV10": 5.96, "PBEsol": 5.18, "RPBE": 5.66}, {"member": "I", "note": "The guest's element is taken as I₂ gas, which is not its standard state. Its own record lists a doubt.", "r²SCAN": 8.11, "r²SCAN+rVV10": 7.86, "PBEsol": 6.92, "RPBE": 7.37}], "agreement": {"margin": 0.03, "all methods": {"on_each_member's_sign": {"agree": 11, "disagree": 0}, "on_each_pair's_order": {"agree": 53, "disagree": 1, "too_close_to_tell": 1}}, "r²SCAN+rVV10 against r²SCAN": {"on_each_member's_sign": {"agree": 11, "disagree": 0}, "on_each_pair's_order": {"agree": 55, "disagree": 0}, "mean_difference": -0.115, "mean_absolute_difference_as_percent_of_the_mean_size": 3.0, "mean_absolute_difference_in_changes_between_members_as_percent_of_their_mean_size": 3.0}, "PBEsol against r²SCAN": {"on_each_member's_sign": {"agree": 11, "disagree": 0}, "on_each_pair's_order": {"agree": 53, "disagree": 1, "too_close_to_tell": 1}, "mean_difference": -0.512, "mean_absolute_difference_as_percent_of_the_mean_size": 12.8, "mean_absolute_difference_in_changes_between_members_as_percent_of_their_mean_size": 14.4}, "RPBE against r²SCAN": {"on_each_member's_sign": {"agree": 11, "disagree": 0}, "on_each_pair's_order": {"agree": 55, "disagree": 0}, "mean_difference": -0.227, "mean_absolute_difference_as_percent_of_the_mean_size": 8.6, "mean_absolute_difference_in_changes_between_members_as_percent_of_their_mean_size": 11.1}}}, {"quantity": "the static binding energy of an interstitial guest to the vacancy, positive where they attract, in eV", "methods_and_checks": ["Calculated in VASP, in an ideal crystal, at r²SCAN's structures, which began from learned potentials' searches. The other methods are single points. We found no sound measurement for this sort of guest and host, so these values are unchecked."], "members": [{"member": "He", "note": "Its own record lists a doubt.", "r²SCAN": 3.78, "r²SCAN+rVV10": 3.8, "PBEsol": 3.51, "RPBE": 3.58}, {"member": "B", "note": "Its own record lists a doubt.", "r²SCAN": 1.46, "r²SCAN+rVV10": 1.56, "PBEsol": 1.34, "RPBE": 1.03}, {"member": "C", "note": "Its own record lists a doubt.", "r²SCAN": 0.4, "r²SCAN+rVV10": 0.44, "PBEsol": 0.33, "RPBE": 0.26}, {"member": "O", "note": "Its own record lists a doubt.", "r²SCAN": 2.14, "r²SCAN+rVV10": 2.17, "PBEsol": 1.91, "RPBE": 1.86}, {"member": "F", "note": "Its own record lists a doubt.", "r²SCAN": 2.81, "r²SCAN+rVV10": 2.85, "PBEsol": 2.69, "RPBE": 2.56}, {"member": "P", "note": "Its own record lists a doubt.", "r²SCAN": 4.64, "r²SCAN+rVV10": 4.77, "PBEsol": 4.21, "RPBE": 3.74}, {"member": "S", "note": "Its own record lists a doubt.", "r²SCAN": 3.64, "r²SCAN+rVV10": 3.75, "PBEsol": 3.39, "RPBE": 3.02}, {"member": "Cl", "note": "Its own record lists a doubt.", "r²SCAN": 3.91, "r²SCAN+rVV10": 3.99, "PBEsol": 3.75, "RPBE": 3.5}, {"member": "Ar", "note": "Its own record lists a doubt.", "r²SCAN": 5.29, "r²SCAN+rVV10": 5.36, "PBEsol": 5.09, "RPBE": 4.99}, {"member": "Br", "note": "Its own record lists a doubt.", "r²SCAN": 5.39, "r²SCAN+rVV10": 5.51, "PBEsol": 5.15, "RPBE": 4.75}, {"member": "I", "note": "Its own record lists a doubt.", "r²SCAN": 6.55, "r²SCAN+rVV10": 6.66, "PBEsol": 5.84, "RPBE": 5.58}], "agreement": {"margin": 0.03, "all methods": {"on_each_member's_sign": {"agree": 11, "disagree": 0}, "on_each_pair's_order": {"agree": 53, "disagree": 2}}, "r²SCAN+rVV10 against r²SCAN": {"on_each_member's_sign": {"agree": 11, "disagree": 0}, "on_each_pair's_order": {"agree": 55, "disagree": 0}, "mean_difference": 0.0773, "mean_absolute_difference_as_percent_of_the_mean_size": 2.1, "mean_absolute_difference_in_changes_between_members_as_percent_of_their_mean_size": 2.2}, "PBEsol against r²SCAN": {"on_each_member's_sign": {"agree": 11, "disagree": 0}, "on_each_pair's_order": {"agree": 55, "disagree": 0}, "mean_difference": -0.255, "mean_absolute_difference_as_percent_of_the_mean_size": 7.0, "mean_absolute_difference_in_changes_between_members_as_percent_of_their_mean_size": 8.5}, "RPBE against r²SCAN": {"on_each_member's_sign": {"agree": 11, "disagree": 0}, "on_each_pair's_order": {"agree": 53, "disagree": 2}, "mean_difference": -0.467, "mean_absolute_difference_as_percent_of_the_mean_size": 12.8, "mean_absolute_difference_in_changes_between_members_as_percent_of_their_mean_size": 14.9}}}]}